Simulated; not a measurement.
{"formula": "BaY5Bi6", "space_group": "C2/m", "property": "plasma frequency and Fermi velocity", "method": {"name": "r²SCAN+rVV10", "program": "The DFT code and BoltzTraP2 26.3.1", "known_error": "In our tests on 28 metals, its plasma frequencies missed the measured ones by 13% in the median and were mostly too high, most of all in the magnets Fe and FeSn, at 1.7 and 2.6 times the measured."}, "notes": ["BoltzTraP2 interpolated the bands from 424 irreducible k-points. The sums over the Fermi surface are at 300 K, without spin–orbit coupling. The plasma frequency is Drude's, unscreened. All electrons are taken to have one mean free path λ, which isn't calculated. Correlations that make electrons heavier are left out."], "structure": {"cell": {"a": 7.86, "b": 13.627, "c": 7.871, "beta": 109.64}, "sites": [["Ba", "2a", 0, 0, 0], ["Y", "2d", 0, 0.5, 0.5], ["Y", "4g", 0, 0.3313, 0], ["Y", "4h", 0, 0.1597, 0.5], ["Bi", "4i", 0.2657, 0, 0.7443], ["Bi", "8j", 0.2369, 0.3246, 0.7383]], "relaxed_in": "r²SCAN+rVV10", "starting_structure": "a guess, made by putting other elements into a known structure and scaling its cell"}, "values": {"plasma_frequency_eV": 2.66, "rms_fermi_velocity_1e5_m_per_s": 6.31, "resistivity_times_mean_free_path_1e-16_ohm_m2": 45.8, "lowest_plasma_frequency_eV": 2.62, "highest_plasma_frequency_eV": 2.69, "resistivity_times_mean_free_path_along_best_axis_1e-16_ohm_m2": 45.3, "resistivity_times_mean_free_path_along_worst_axis_1e-16_ohm_m2": 46.6}, "ground_state": {"method": "r²SCAN+rVV10", "program": "dft", "energy_above_hull_meV_per_atom": 57, "magnetic_order": "none"}, "notes_on_the_results": {"notes": ["The plasma frequency is 2.69 eV along b, 2.67 at 5° from a and 2.62 at 5° from the normal to the ab plane, with a root mean square of 2.66. On their own k-mesh, these sums have 0.22 states per eV and atom at the Fermi level.", "The resistivity times λ is 45.3 × 10⁻¹⁶ Ω m² along b, 45.6 at 9° from a and 46.6 at 9° from the normal to the ab plane, with a harmonic mean of 45.8."]}, "run_times": {"this_property": ["r²SCAN+rVV10 single point with band energies, 5 runs (12 atoms, 5×5×5 k-mesh): from 15 s (bands at 64 k-points) to 35 s (bands at 320 k-points) on 16 vCPUs (AMD EPYC), summing to 2.2 min.", "BoltzTraP2, band interpolation and Boltzmann transport, 3 runs (12 atoms, 5 bands): from 5 s (165 irreducible k-points) to 6 s (64 irreducible k-points) on 4 vCPUs (AMD EPYC), summing to 16 s.", "Together these used 37 vCPU-minutes."]}}